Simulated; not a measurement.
{"formula": "IrSi3P3", "space_group": "P2_1", "property": "effective masses", "method": {"name": "r²SCAN without spin–orbit coupling or phonons, as the bare bands' conductivity masses, averaged over each edge's carriers at 300 K", "program": "The DFT code and BoltzTraP2 26.3.1", "known_error": "In our tests against HSE06 with spin–orbit coupling, r²SCAN's mean masses were 8% off for the electrons of 12 semiconductors and 13% off for the holes of nine, which were mostly too light."}, "notes": ["A carrier's mass is the harmonic mean over directions.", "The distance to the next band is the least at one k-point, among the states within 0.1 eV of the edge.", "Spin–orbit coupling on its heavy atoms can change the masses markedly.", "Coordinates of k are in the reciprocal axes of the conventional cell.", "The remaining notes are on the crystal's structure and ground state.", "The gap in r²SCAN is typically 20 to 30% too narrow, by our tests."], "caution": "Some of these results are doubtful; see the notes after them.", "values": {"electron_mass_mₑ": 0.62, "electron_masses_by_direction_mₑ": {"along b": 0.29, "at 18° from the normal to the bc plane": 1.3, "at 18° from c": 1.6}, "electron_density_of_states_mass_mₑ": 1.8, "effective_density_of_conduction_states_at_300_K_per_cm3": 6.1e+19, "conduction_bottom_at": "near k = (0.42, 0.48, −0.06)", "distance_to_the_next_conduction_band_eV": 0.0, "hole_mass_mₑ": 0.85, "hole_masses_by_direction_mₑ": {"along b": 0.43, "at 21° from a": 1.4, "at 4° from [101]": 2.2}, "hole_density_of_states_mass_mₑ": 2.4, "effective_density_of_valence_states_at_300_K_per_cm3": 9.5e+19, "valence_top_at": "near k = (0.01, 0.46, 0.12)", "distance_to_the_next_valence_band_eV": 0.0}, "structure": {"cell": {"a": 6.078, "b": 5.884, "c": 13.041, "beta": 90.04}, "sites": [["Ir", "2a", 0.0154, 0, 0.12], ["Ir", "2a", 0.4861, 0.9276, 0.6205], ["Si", "2a", 0.0295, 0.8787, 0.8272], ["Si", "2a", 0.1245, 0.8687, 0.5724], ["Si", "2a", 0.13, 0.8931, 0.2852], ["Si", "2a", 0.34, 0.4292, 0.8185], ["Si", "2a", 0.4161, 0.3021, 0.5489], ["Si", "2a", 0.438, 0.4614, 0.0707], ["P", "2a", 0.0596, 0.4788, 0.5705], ["P", "2a", 0.0955, 0.6177, 0.0523], ["P", "2a", 0.1445, 0.5071, 0.3191], ["P", "2a", 0.3681, 0.0424, 0.7883], ["P", "2a", 0.3866, 0.0744, 0.0729], ["P", "2a", 0.4718, 0.0408, 0.3254]], "relaxed_in": "r²SCAN", "starting_structure": "a guess, made by putting other elements into another crystal's structure, and relaxing or resizing it with learned potentials"}, "ground_state": {"method": "r²SCAN", "program": "dft", "energy_above_hull_meV_per_atom": 31, "magnetic_order": "none"}, "notes_on_the_results": {"notes": ["A check of the slopes at some points suggests that the interpolation makes the electrons about 9% too heavy.", "A check of the slopes at some points suggests that the interpolation makes the holes about 7% too light.", "The remaining notes are on the crystal's structure and ground state.", "The crystal lies 31 meV per atom above another structure of this formula, one from our own calculations in space group Cm."]}, "run_times": {"this_property": ["r²SCAN single point with band energies, 6 runs (28 atoms, 24 k-points): from 21 s (bands at 39 k-points) to 72 s (bands at 320 k-points) on 16 vCPUs (AMD EPYC), summing to 5.7 min.", "r²SCAN single point with band energies (28 atoms, 24 k-points, bands at 2 k-points): 31 s on 4 vCPUs (AMD EPYC).", "BoltzTraP2, band interpolation and Boltzmann transport (28 atoms, 8 bands, 778 irreducible k-points): 24 s on 4 vCPUs (AMD EPYC).", "Together these used 95 vCPU-minutes."]}}